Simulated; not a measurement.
{"formula": "Ra3Tc2O7", "space_group": "I4/mmm", "property": "Bader charges", "method": {"name": "r²SCAN, with Bader's analysis of the density", "program": "our DFT code", "known_error": "In our tests on over 100 crystals, our DFT code's and VASP's mean charges of an element differed by 0.01 e in the median, and by about 0.3 e at most, in perchlorates, where our DFT code's match a calculation with all the electrons."}, "notes": ["Sites are numbered by element in the order of the structure's list, and are given only where an element's atoms differ by 0.05 e or more.", "A Bader charge is not an oxidation state: in a salt it's usually smaller, and in an alloy it also counts how the atoms share the space.", "Our own script averages the atoms' charges, and gives any maximum of the density on a bond between two like atoms of a non-metal or metalloid to those atoms.", "The values leave out spin–orbit coupling.", "The remaining notes are on the crystal's structure and ground state.", "Nearly all the compounds of Ra from which the hull is built are copies of like elements' compounds, so a missing competing phase is likelier than usual.", "r²SCAN can choose the wrong magnetic order, or give one to a crystal that really has none."], "caution": "The crystal's structure or ground state is in some doubt; see the notes after the results.", "values": {"mean_charges_e": {"Ra": 1.6, "Tc": 2.04, "O": -1.27}, "charges_of_unlike_sites_e": {"O1": -1.26, "O2": -1.32, "O3": -1.24}, "mean_basin_volumes_Å3": {"Ra": 25.1, "Tc": 10.6, "O": 12.5}}, "structure": {"cell": {"a": 4.083, "c": 22.07}, "sites": [["Ra", "2a", 0, 0, 0], ["Ra", "4e", 0, 0, 0.1838], ["Tc", "4e", 0, 0, 0.4061], ["O", "2b", 0, 0, 0.5], ["O", "4e", 0, 0, 0.315], ["O", "8g", 0, 0.5, 0.0946]], "relaxed_in": "r²SCAN", "starting_structure": "a guess, made by putting other elements into another crystal's structure, with its cell estimated from like compounds, by learned potentials and a fit to DFT's volumes"}, "ground_state": {"method": "r²SCAN", "program": "our DFT code", "energy_above_hull_meV_per_atom": 7, "magnetic_order": "antiferromagnetic"}, "notes_on_the_results": {"notes": ["The remaining notes are on the crystal's structure and ground state.", "Without a U, the gap in r²SCAN of a compound with moments on an open d shell can be several times too narrow."]}, "run_times": {"this_property": ["Our DFT code, r²SCAN single point with Bader charges (24 atoms, 100 k-points, spin-polarised): 33 s on 16 vCPUs (Intel Xeon)."]}}